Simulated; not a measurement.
{"material": "I4₁/amd YSi₂(001) on P6₃mc CdS(10-10)", "family": "metals on semiconductors and insulators", "design": {"substrate": "CdS", "film": "YSi2", "fit": 1}, "method": "One abrupt interface between two stoichiometric slabs in vacuum, at 0 K, with the film strained to the substrate. Indices are on the axes of each space group's standard setting. Each crystal was relaxed beforehand in r²SCAN+rVV10 in VASP. The learned potential PET-MAD ranked its faces and endings, and with D3 chose the arrangement, and but for magnetic metals and some other magnets set the film's thinning and inner displacements and each slab's far face, which DFT holds as they are. r²SCAN+rVV10 in our DFT code (PAW, 480 eV, dipole correction) relaxed up to 6 Å on each side of the interface, and the same atoms of each slab alone, for up to three pairs of endings. The values are those of the pair with the highest work of separation less the cost of its two cuts, which is the potential's less what the bare slabs gain in DFT. Band edges are those of the unstrained bulk crystals in HSE06, plus any spin–orbit shift from r²SCAN in VASP, lined up by the atoms' potentials in each slab's middle, and followed to the interface along any field there.", "check_against_measurements": {"summary": "The barriers were compared with published measurements on 249 pairs, whatever face was measured and with a pair's two barriers related by its measured gap, and were 0.45 eV off for electrons and 0.53 for holes (root mean square), with the largest misses on wide gaps. Their differences between two substrates under one metal beat predicting none, though for electrons only narrowly without the gaps of over 5 eV, but those between two metals on one substrate didn't: they were 0.44 eV off against 0.38, though 70% of those measured at 0.2 eV or more had the right sign. The works were compared with those of 62 pairs, mostly from liquid drops on ceramics or glass and then raised by 28% (the median by which the solid metals' calculated surface energies exceed their liquids' measured surface tensions), and were 0.76 J/m² too high on average, most of all on nitrides, SiC and diamond, and their differences were worse than predicting none (1.04 against 0.54 J/m²). The dipole is unchecked. Where two metals' barriers were calculated to differ by 0.65 eV or more, the measured difference was typically a third of that, so a ranking of metals is the calculation's, and may not hold in real contacts. The 25 electron barriers that were calculated at 0.6 eV or less, with 1.5 eV or more for holes, were 0.5 eV too low on average. About a fifth of the library was added after this comparison: most of its magnets, ordered alloys and semimetals, every crystal of over 24 atoms, and those with Pr, Nd or a noble gas. Eleven electron barriers with those metals, seven of them Cr's, were then 0.77 eV off, or 0.43 without Cr on BN, which was 2.2 eV too low. Three more were stopped unfinished.", "properties": {"electron barrier": {"bar": "missed, with an error in a change of substrate of 0.63 eV, against a bar of 0.40 and 1.31 for predicting no change", "least_change_taken_as_resolved": "0.65 eV"}, "hole barrier": {"bar": "missed, with an error in a change of substrate of 0.80 eV, against a bar of 0.40 and 1.71 for predicting no change", "least_change_taken_as_resolved": "0.8 eV"}}, "failed": {"a barrier's change between two metals on one substrate": "an error of 0.44 eV, against a bar of 0.40 and 0.38 for predicting no change", "work of separation": "an error in a change of 1.04 J/m², against a bar of 0.45 and 0.54 for predicting no change"}}, "known_limit": "Against measurements of liquid metals on crystals with a gap, this method's works of separation did worse than predicting no change. They are those of ideal, clean faces, and can be many times the measured ones, above all on diamond, SiC and nitrides.", "warnings": ["Nothing tests how far the two crystals would react in time, or whether this interface could be grown. Other faces, endings or oxygen contents can give very different values."], "substrate": {"formula": "CdS", "space_group": "P6_3mc", "lattice_lengths_A": [4.149, 4.149, 6.761], "face": "(10-10)", "cells_in_the_ending": 1, "outer_planes_before_relaxing": "CdS, CdS at 1.2 Å", "on_the_relaxed_bare_face": "each element's outermost atom lies at a depth of 0.0 Å for S and 0.8 Å for Cd", "hse06_gap_eV": 2.19, "r2scan_rvv10_gap_without_spin_orbit_coupling_eV": 1.59, "spin_orbit_coupling_included": true, "bare_ionisation_energy_eV": 6.74, "bare_electron_affinity_eV": 4.54}, "film": {"formula": "YSi2", "space_group": "I4_1/amd", "lattice_lengths_A": [3.953, 3.953, 14.593], "face": "(001)", "cells_in_the_ending": 1, "outer_planes_before_relaxing": "Si, Y at 1.2 Å, Si at 2.4 Å", "on_the_relaxed_bare_face": "each element's outermost atom lies at a depth of 0.0 Å for Si and 1.1 Å for Y", "note": "The lattice lengths are the unstrained crystal's, and the bare levels the strained film's.", "bare_work_function_eV": 4.62}, "fit": "5 cells of YSi₂(001) on 3 of CdS(10-10), with [010] along [1-210], in 84.2 Å² and 132 atoms; the film is strained by +5.0% and +2.6% in the plane and −6.0% along its normal", "values": {"electron_barrier_eV": 0.71, "hole_barrier_eV": 1.48, "work_of_separation_J_per_m2": 0.71, "shortest_distance_across_A": 2.67, "interface_dipole_eV": -0.63}, "standard_errors": {}, "definitions": {"electron_barrier_eV": "The substrate's conduction edge less the Fermi level.", "hole_barrier_eV": "The Fermi level less the substrate's valence edge.", "work_of_separation_J_per_m2": "The energy to part the interface into two relaxed slabs, with the film still strained.", "shortest_distance_across_A": "The shortest distance between an atom of the substrate and one of the film.", "interface_dipole_eV": "How far joining raises the film's levels against the substrate's, from where a common vacuum level puts them."}, "search": ["the learned potential PET-MAD, with D3's dispersion, relaxed 32 placings, and has a work of separation of 0.75 J/m² for this one", "CdS ends, before relaxing and in one cell of its face, in CdS, CdS at 1.2 Å", "YSi₂ ends, before relaxing and in one cell of its face, in Si, Y at 1.2 Å, Si at 2.4 Å"], "other_endings": [], "bonding": "shortest distance across 2.67 Å (Y–S, the film's atom first); contacts within 1.17 times their covalent radii and 0.7 Å of both atoms' shortest: Y–S 3.6 per nm² at 2.67–2.77 Å, Si–Cd 4.8 per nm² at 2.90–2.92 Å, Y–Cd 3.6 per nm² at 3.30–3.59 Å", "structure": {"cell_A": [[4.149, 0.0, 0.0], [0.0, 20.282, 0.0], [0.0, 0.0, 48.0]], "symbols": "Cd S Cd S Cd S Cd S Cd S Cd S Cd S Cd S Cd S Cd S Cd S Cd S Cd S Cd S Cd S Cd S Cd S Cd S Cd S Cd S Cd S Cd S Cd S Cd S Cd S Cd S Cd S Cd S Cd S Cd S Cd S Cd S Cd S Cd S Cd S Cd S Si Y Si Si Y Si Si Y Si Si Y Si Si Y Si Si Y Si Si Y Si Si Y Si Si Y Si Si Y Si Si Y Si Si Y Si Si Y Si Si Y Si Si Y Si Si Y Si Si Y Si Si Y Si Si Y Si Si Y Si", "substrate_atoms": 72, "positions_from_the_learned_potential_A": [[2.08, 19.83, 7.75], [2.07, 4.02, 7.0], [0.0, 3.36, 8.24], [0.0, 0.77, 8.39], [0.0, 20.23, 10.81], [0.0, 4.18, 10.7], [2.07, 3.38, 11.93], [2.07, 0.84, 11.93], [2.07, 0.0, 14.32], [2.07, 4.22, 14.32], [0.0, 3.38, 15.52], [0.0, 0.84, 15.52], [4.15, 0.0, 17.92], [4.15, 4.22, 17.92], [2.07, 3.38, 19.12], [2.07, 0.84, 19.12], [2.07, 0.0, 21.51], [2.07, 4.22, 21.51], [4.15, 3.44, 22.79], [4.15, 0.85, 22.72], [0.0, 20.15, 25.06], [0.0, 4.4, 25.18], [2.08, 3.48, 26.44], [2.08, 0.87, 26.12], [2.08, 6.3, 7.75], [2.07, 10.78, 7.0], [0.0, 10.13, 8.24], [0.0, 7.54, 8.39], [0.0, 6.71, 10.81], [0.0, 10.94, 10.7], [2.07, 10.14, 11.93], [2.07, 7.6, 11.93], [2.07, 6.76, 14.32], [2.07, 10.98, 14.32], [0.0, 10.14, 15.52], [0.0, 7.6, 15.52], [4.15, 6.76, 17.92], [4.15, 10.98, 17.92], [2.07, 10.14, 19.12], [2.07, 7.6, 19.12], [2.07, 6.76, 21.51], [2.07, 10.98, 21.51], [0.0, 10.05, 22.58], [0.0, 7.55, 22.72], [0.0, 7.01, 25.21], [4.15, 10.98, 24.91], [2.07, 10.67, 26.34], [2.08, 8.05, 26.27], [2.08, 13.07, 7.75], [2.07, 17.54, 7.0], [0.0, 16.89, 8.24], [0.0, 14.3, 8.39], [0.0, 13.47, 10.81], [0.0, 17.7, 10.7], [2.07, 16.9, 11.93], [2.07, 14.36, 11.93], [2.07, 13.52, 14.32], [2.07, 17.74, 14.32], [0.0, 16.9, 15.52], [0.0, 14.36, 15.52], [4.15, 13.52, 17.92], [4.15, 17.74, 17.92], [2.07, 16.9, 19.12], [2.07, 14.36, 19.12], [2.07, 13.52, 21.51], [2.07, 17.74, 21.51], [0.0, 17.0, 22.76], [4.15, 14.46, 22.57], [4.15, 13.47, 24.83], [4.15, 17.58, 25.24], [2.07, 16.58, 26.48], [2.08, 13.99, 26.16], [2.07, 15.12, 41.0], [4.15, 13.09, 39.93], [2.07, 15.11, 38.73], [2.08, 13.09, 37.53], [4.15, 15.12, 36.39], [2.08, 13.09, 35.25], [0.0, 13.09, 34.17], [2.07, 15.09, 33.0], [0.0, 13.07, 31.84], [4.15, 15.13, 30.68], [2.07, 13.34, 28.78], [0.0, 11.04, 28.32], [2.07, 11.06, 41.0], [4.15, 9.04, 39.93], [2.07, 11.06, 38.73], [2.08, 9.03, 37.53], [4.15, 11.06, 36.39], [2.08, 9.03, 35.25], [0.0, 9.03, 34.17], [2.07, 11.07, 32.97], [4.15, 9.06, 31.87], [0.0, 11.06, 30.61], [2.08, 8.67, 28.92], [0.01, 6.63, 28.5], [2.07, 7.01, 41.0], [4.15, 4.98, 39.93], [2.07, 7.0, 38.73], [2.08, 4.98, 37.53], [4.15, 7.0, 36.39], [2.08, 4.98, 35.25], [0.0, 4.98, 34.17], [2.07, 7.02, 33.03], [4.15, 4.95, 31.91], [0.01, 6.99, 30.74], [2.08, 4.89, 29.69], [0.0, 3.03, 28.43], [2.07, 2.95, 41.0], [4.15, 0.92, 39.93], [2.07, 2.95, 38.73], [2.08, 0.92, 37.53], [4.15, 2.95, 36.39], [2.08, 0.92, 35.25], [0.0, 0.92, 34.17], [2.07, 2.92, 33.02], [4.15, 0.92, 31.9], [0.01, 2.9, 30.7], [2.08, 0.79, 28.77], [0.0, 18.91, 28.43], [2.07, 19.17, 41.0], [4.15, 17.15, 39.93], [2.07, 19.17, 38.73], [2.08, 17.14, 37.53], [4.15, 19.17, 36.39], [2.08, 17.15, 35.25], [0.0, 17.15, 34.17], [2.07, 19.21, 33.03], [4.15, 17.17, 31.91], [0.0, 19.22, 30.69], [2.08, 17.23, 29.77], [4.15, 15.54, 28.44]], "relaxed_positions_A": [[2.08, 19.83, 7.75], [2.07, 4.02, 7.0], [0.0, 3.36, 8.24], [0.0, 0.77, 8.39], [0.0, 20.23, 10.81], [0.0, 4.18, 10.7], [2.07, 3.38, 11.93], [2.07, 0.84, 11.93], [2.07, 0.0, 14.32], [2.07, 4.22, 14.32], [0.0, 3.38, 15.52], [0.0, 0.84, 15.52], [4.15, 0.0, 17.92], [4.15, 4.22, 17.92], [2.07, 3.38, 19.12], [2.07, 0.84, 19.12], [2.07, 0.0, 21.51], [2.07, 4.22, 21.51], [4.15, 3.44, 22.79], [4.15, 0.85, 22.72], [0.0, 20.16, 25.08], [0.0, 4.42, 25.18], [2.07, 3.47, 26.43], [2.08, 0.87, 26.14], [2.08, 6.3, 7.75], [2.07, 10.78, 7.0], [0.0, 10.13, 8.24], [0.0, 7.54, 8.39], [0.0, 6.71, 10.81], [0.0, 10.94, 10.7], [2.07, 10.14, 11.93], [2.07, 7.6, 11.93], [2.07, 6.76, 14.32], [2.07, 10.98, 14.32], [0.0, 10.14, 15.52], [0.0, 7.6, 15.52], [4.15, 6.76, 17.92], [4.15, 10.98, 17.92], [2.07, 10.14, 19.12], [2.07, 7.6, 19.12], [2.07, 6.76, 21.51], [2.07, 10.98, 21.51], [-0.0, 10.04, 22.59], [-0.0, 7.54, 22.72], [-0.0, 7.04, 25.22], [4.15, 10.99, 24.9], [2.07, 10.69, 26.34], [2.07, 8.09, 26.27], [2.08, 13.07, 7.75], [2.07, 17.54, 7.0], [0.0, 16.89, 8.24], [0.0, 14.3, 8.39], [0.0, 13.47, 10.81], [0.0, 17.7, 10.7], [2.07, 16.9, 11.93], [2.07, 14.36, 11.93], [2.07, 13.52, 14.32], [2.07, 17.74, 14.32], [0.0, 16.9, 15.52], [0.0, 14.36, 15.52], [4.15, 13.52, 17.92], [4.15, 17.74, 17.92], [2.07, 16.9, 19.12], [2.07, 14.36, 19.12], [2.07, 13.52, 21.51], [2.07, 17.74, 21.51], [-0.0, 17.0, 22.76], [4.15, 14.46, 22.57], [4.15, 13.48, 24.84], [4.15, 17.58, 25.24], [2.07, 16.59, 26.49], [2.07, 13.99, 26.17], [2.07, 15.1, 40.99], [4.15, 13.08, 39.91], [2.07, 15.1, 38.72], [2.08, 13.07, 37.52], [4.15, 15.1, 36.38], [2.08, 13.08, 35.24], [0.0, 13.07, 34.15], [2.07, 15.1, 33.03], [-0.0, 13.07, 31.84], [4.15, 15.13, 30.69], [2.07, 13.32, 28.82], [0.0, 11.04, 28.33], [2.07, 11.05, 40.99], [4.15, 9.02, 39.91], [2.07, 11.04, 38.72], [2.08, 9.02, 37.52], [4.15, 11.05, 36.38], [2.08, 9.02, 35.24], [0.0, 9.02, 34.15], [2.07, 11.06, 33.01], [4.15, 9.06, 31.85], [0.0, 11.06, 30.62], [2.08, 8.7, 28.97], [0.0, 6.62, 28.51], [2.07, 6.99, 40.99], [4.15, 4.96, 39.91], [2.07, 6.99, 38.72], [2.08, 4.96, 37.52], [4.15, 6.99, 36.38], [2.08, 4.96, 35.24], [0.0, 4.96, 34.15], [2.08, 6.99, 33.05], [4.15, 4.94, 31.89], [0.0, 6.99, 30.74], [2.08, 4.89, 29.73], [0.0, 3.01, 28.44], [2.07, 2.93, 40.99], [4.15, 0.91, 39.91], [2.07, 2.93, 38.72], [2.08, 0.9, 37.52], [4.15, 2.93, 36.38], [2.08, 0.91, 35.24], [0.0, 0.9, 34.15], [2.07, 2.91, 33.05], [4.15, 0.9, 31.89], [0.0, 2.89, 30.71], [2.08, 0.79, 28.81], [0.0, 18.91, 28.43], [2.07, 19.16, 40.99], [4.15, 17.13, 39.91], [2.07, 19.16, 38.72], [2.08, 17.13, 37.52], [4.15, 19.16, 36.38], [2.08, 17.13, 35.24], [0.0, 17.13, 34.15], [2.07, 19.18, 33.06], [4.15, 17.17, 31.91], [0.0, 19.21, 30.69], [2.08, 17.2, 29.81], [4.15, 15.52, 28.45]], "largest_force_eV_per_A": 0.024}, "run_times": ["structure search with the learned potential PET-MAD and D3 (132 atoms): 244 s on 16 vCPUs (AMD EPYC).", "r²SCAN+rVV10 potentials and edges of a bulk crystal in our DFT code (4 atoms): 5 s on 16 vCPUs (Intel Xeon).", "HSE06 band edges of a bulk crystal in our DFT code (4 atoms): 23 s on 16 vCPUs (Intel Xeon).", "r²SCAN+rVV10 relaxation of a slab in our DFT code, 3 runs (60 to 132 atoms): 48 to 388 s each on 16 vCPUs (AMD EPYC).", "r²SCAN+rVV10 single point of a slab in our DFT code, 3 runs (60 to 132 atoms): 55 to 254 s each on 16 vCPUs (AMD EPYC, Intel Xeon)."]}